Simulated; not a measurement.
{"property": "ideal tensile strength", "host": "PtAl2", "host_structure": "fluorite-type", "load": "tension along [1 1 1]", "hydrostatic_pressure_GPa": -2, "series": ["The ideal strength of fluorite-type PtAl2 in tension along [1 1 1], by pressure"], "definition": "The crystal is stretched along [1 1 1], which is z, with its atoms and the other five stresses relaxed. The x axis is along [1 -1 0]. The pressure, which is negative in tension, is applied first and kept. Strains are from that state, and stresses are beyond it. The ideal strength is the first peak of the true stress against the engineering strain, along a path that keeps the cell's periodicity and the symmetry that the load leaves. It is an upper bound for a crystal with no defects, and real ones usually fail far below it.", "method": "r²SCAN, PBEsol and RPBE each relaxed the crystal and followed its own path, in VASP 6.6.1 (a patched build), in a cell of 3 atoms with 2,744 k-points and Methfessel–Paxton smearing of 0.2 eV. All values are from plane waves to 600 eV and the PAW datasets Pt_sv_GW and Al. Stresses were corrected for the basis's Pulay stress. An optimiser of ours relaxed whatever the load's symmetry leaves free, until what was left should change the stress by about 1% or 0.02 GPa, though a point, even the peak, can be some 6% high where the crystal is about to give way. The highest point was then nudged, within that symmetry, and relaxed again more tightly. A fall of under 2% or 0.12 GPa isn't counted as a peak. The peak is the highest calculated point, so its strain can be off by half a step, and its stress can be about 2% low. The runs had no spin, and at the highest stress a start from parallel moments found no lower state. r²SCAN's path was tested near its highest stress, and further back if it was unstable there. The test took the phonons by finite displacements (Phonopy), at the 8 wavevectors of a supercell of 24 atoms with 200 k-points, and long waves in every direction from the elastic constants under that stress. It misses instabilities at other wavevectors, and any that has healed by that strain. Wavevectors are in the conventional cell's reciprocal vectors. There is no spin–orbit coupling, zero-point motion or temperature.", "known_errors": "Values of this sort haven't been checked against measurements. In a sample of cases, a finer k-mesh with less smearing moved most peaks by under 1%, but several metals' by up to 7%. Where a curve pauses, the mesh can also decide whether that pause counts as the first peak, and so change the value severalfold. Single points in a second code, our DFT code, on the same structures gave most peak stresses within 2%, and all over 1 GPa within 6%. A metal's first slope is less certain than its peak. ", "peak_stress_GPa": {"r2SCAN": 16.8, "PBEsol": 15.6, "RPBE": 13.6}, "agreement": "The methods span 3.2 GPa, or 21% of their mean size.", "strain_at_the_peak_percent": {"r2SCAN": 27.5, "PBEsol": 30.0, "RPBE": 27.5}, "how_the_path_ends": {"r2SCAN, PBEsol and RPBE": "The stress passes through a smooth peak."}, "earlier_instability": "In r²SCAN the path becomes unstable at about 17.2% strain and 14.5 GPa, which is 86% of its highest stress, by a soft phonon at q = (0.5, 0.5, -0.5). Beyond that the crystal would leave this path. It may fail there, or turn into a less symmetric form that carries more, which wasn't followed.", "unstrained_crystal": {"space_group": "Fm-3m (225)", "conventional_cell_to_which_the_indices_refer": {"r2SCAN": {"a_ang": 5.928}, "PBEsol": {"a_ang": 5.926}, "RPBE": {"a_ang": 6.01}}, "structure_r2SCAN": {"cell_ang": [[-2.096, -1.21, 3.422], [2.096, -1.21, 3.422], [0.0, 2.42, 3.422]], "atoms_ang": ["Pt 0.000 0.000 0.000", "Al 0.000 0.000 2.567", "Al 0.000 0.000 7.700"]}}, "path_r2SCAN": {"columns": ["strain_percent", "stress_GPa", "enthalpy_meV_per_atom", "volume_change_percent", "strain_along_x_percent", "strain_along_y_percent", "the_Pt–Al_bond_that_stretches_most_ang"], "rows": ["0.0 | 0.0 | 0.0 | 0.0 | 0.0 | 0.0 | 2.567", "1.0 | 1.33 | 0.7 | 0.3 | -0.3 | -0.3 | 2.579", "2.5 | 3.1 | 4.3 | 0.8 | -0.8 | -0.8 | 2.599", "5.0 | 6.06 | 16.4 | 1.5 | -1.7 | -1.7 | 2.634", "7.5 | 8.7 | 35.6 | 2.3 | -2.5 | -2.5 | 2.673", "10.0 | 10.8 | 60.4 | 2.9 | -3.3 | -3.3 | 2.713", "12.5 | 12.2 | 89.4 | 3.2 | -4.2 | -4.2 | 2.753", "15.0 | 13.5 | 121.2 | 3.7 | -5.0 | -5.0 | 2.802", "17.5 | 14.6 | 155.4 | 4.3 | -5.8 | -5.8 | 2.857", "20.0 | 15.3 | 191.3 | 4.9 | -6.5 | -6.5 | 2.916", "22.5 | 15.8 | 227.7 | 5.5 | -7.2 | -7.2 | 2.98", "25.0 | 16.4 | 265.2 | 6.6 | -7.6 | -7.6 | 3.051", "27.5 | 16.8 | 303.5 | 7.9 | -8.0 | -8.0 | 3.129", "30.0 | 16.8 | 342.1 | 9.5 | -8.2 | -8.2 | 3.214", "32.5 | 16.6 | 380.3 | 11.1 | -8.4 | -8.4 | 3.299", "35.0 | 16.1 | 417.4 | 12.8 | -8.6 | -8.6 | 3.388"]}, "tests_of_stability_r2SCAN": {"columns": ["strain_percent", "lowest_phonon", "stiffness_of_the_softest_long_wave_GPa"], "rows": ["15.0 | 0.69 THz at q = (0.5, 0.5, -0.5) | 2.9", "17.5 | 0.27i THz at q = (0.5, 0.5, -0.5) | 2.9", "20.0 | 1.70i THz at q = (0.5, 0.5, -0.5) | 2.3", "22.5 | 2.45i THz at q = (0.5, 0.5, -0.5) | -3.5", "25.0 | 2.86i THz at q = (0.5, 0.5, -0.5) | -7.4"]}, "path_PBEsol_strain_percent_and_stress_GPa": "0.0 0.01; 1.0 1.27; 2.5 2.96; 5.0 5.7; 7.5 8.21; 10.0 10.1; 12.5 11.6; 15.0 12.5; 17.5 13.4; 20.0 14.0; 22.5 14.5; 25.0 15.2; 27.5 15.5; 30.0 15.6; 32.5 15.5; 35.0 15.1", "path_RPBE_strain_percent_and_stress_GPa": "0.0 -0.02; 1.0 1.15; 2.5 2.7; 5.0 5.23; 7.5 7.45; 10.0 9.29; 12.5 10.6; 15.0 11.5; 17.5 12.1; 20.0 12.6; 22.5 13.0; 25.0 13.3; 27.5 13.6; 30.0 13.5; 32.5 13.3; 35.0 13.0", "at_the_highest_stress_r2SCAN": {"space_group": "R-3m (166)", "stresses_xx_yy_zz_yz_xz_xy_GPa_tension_positive": [0.0, 0.0, 16.8, 0.0, 0.0, 0.0], "bonds_in_the_cell_with_their_lengths_unstrained_and_here_ang": ["2 Pt–Al: 2.57 to 3.13", "3 Al–Al: 2.96 to 3.32", "6 Pt–Al: 2.57 to 2.55", "3 Al–Al: 2.96 to 2.92"], "structure": {"cell_ang": [[-1.928, -1.113, 4.363], [1.928, -1.113, 4.363], [0.0, 2.226, 4.363]], "atoms_ang": ["Pt 0.000 0.000 0.000", "Al 0.000 0.000 3.129", "Al 0.000 0.000 9.961"]}}, "run_times": ["r²SCAN relaxation of the crystal, in VASP, 2 runs (3 atoms): 96 to 270 s each on 16 vCPUs (AMD EPYC, Intel Xeon).", "r²SCAN relaxations along the path, in VASP, 2 runs (3 atoms): 744 to 1,311 s each on 16 vCPUs (AMD EPYC).", "r²SCAN single point at the peak, and a trial of moments, in VASP (3 atoms): 263 s on 16 vCPUs (AMD EPYC).", "r²SCAN phonons and stiffness of the unstrained crystal, in VASP (24 atoms): 1,418 s on 32 vCPUs (AMD EPYC).", "r²SCAN phonons and stiffness of the strained crystal, in VASP, 5 runs (24 atoms): 2,635 to 3,396 s each on 32 vCPUs (AMD EPYC).", "PBEsol relaxation of the crystal, in VASP (3 atoms): 26 s on 16 vCPUs (Intel Xeon).", "PBEsol relaxations along the path, in VASP (3 atoms): 409 s on 16 vCPUs (AMD EPYC).", "RPBE relaxation of the crystal, in VASP (3 atoms): 38 s on 16 vCPUs (Intel Xeon).", "RPBE relaxations along the path, in VASP (3 atoms): 655 s on 16 vCPUs (AMD EPYC)."]}